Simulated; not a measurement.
{"formula": "Ti6MnGe2", "space_group": "P-62m", "property": "plasma frequency and Fermi velocity", "method": {"name": "r²SCAN", "program": "The DFT code and BoltzTraP2 26.3.1", "known_error": "In our tests on 28 metals, its plasma frequencies missed the measured ones by 13% in the median and were mostly too high, most of all in the magnets Fe and FeSn, at 1.7 and 2.6 times the measured."}, "notes": ["BoltzTraP2 interpolated the bands from 140 irreducible k-points. The sums over the Fermi surface are at 300 K, without spin–orbit coupling. The plasma frequency is Drude's, unscreened. All electrons are taken to have one mean free path λ, which isn't calculated. Correlations that make electrons heavier are left out.", "These are the figures of the magnetic order that is given, and can change much with that order.", "The remaining notes are on the crystal's structure and ground state.", "r²SCAN can give a metal moments that are too large, or that the real one lacks, and can choose the wrong order."], "values": {"plasma_frequency_eV": 2.87, "rms_fermi_velocity_1e5_m_per_s": 2.6, "resistivity_times_mean_free_path_1e-16_ohm_m2": 16.3, "lowest_plasma_frequency_eV": 1.85, "highest_plasma_frequency_eV": 4.23, "resistivity_times_mean_free_path_along_best_axis_1e-16_ohm_m2": 7.73, "resistivity_times_mean_free_path_along_worst_axis_1e-16_ohm_m2": 36.6, "spin_polarisation_of_current_percent": 10}, "structure": {"cell": {"a": 7.008, "c": 3.377}, "sites": [["Ti", "3f", 0.405, 0, 0], ["Ti", "3g", 0.7511, 0, 0.5], ["Mn", "1a", 0, 0, 0], ["Ge", "2d", "1/3", "2/3", 0.5]], "relaxed_in": "r²SCAN", "starting_structure": "a guess, made by putting other elements into a known structure and scaling its cell"}, "ground_state": {"method": "r²SCAN", "program": "dft", "energy_above_hull_meV_per_atom": 52, "magnetic_order": "ferromagnetic"}, "notes_on_the_results": {"notes": ["The plasma frequency is 1.85 eV in the ab plane and 4.23 along c, with a root mean square of 2.87.", "The resistivity times λ is 36.6 × 10⁻¹⁶ Ω m² in the ab plane and 7.73 along c, with a harmonic mean of 16.3.", "The mean plasma frequency is 2.13 eV for the majority spin and 1.93 eV for the minority spin, which add in squares. In these sums the two spins have 0.50 and 0.24 states per eV and atom, with root-mean-square velocities of 2.34 and 3.06 × 10⁵ m/s. With one relaxation time, the current's spin polarisation is 10%, in favour of the majority spin."]}, "run_times": {"this_property": ["r²SCAN single point with band energies, 3 runs (9 atoms, 720 k-points, spin-polarised): from 18 s (bands at 64 k-points) to 45 s (bands at 320 k-points) on 16 vCPUs (AMD EPYC), summing to 86 s.", "BoltzTraP2, band interpolation and Boltzmann transport, 2 runs (9 atoms, 17 bands): 6 s (64 irreducible k-points) and 7 s (140 irreducible k-points) on 4 vCPUs (AMD EPYC).", "Together these used 24 vCPU-minutes."]}}